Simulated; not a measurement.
{"film": "amorphous In–Ga–Zn oxide (In:Ga:Zn = 3:2:1)", "defect": "one F in place of an O", "method": "Plane-wave PAW DFT in our DFT code, at the one k-point (¼, ¼, ¼) and at the film's own fixed lattice. r²SCAN found the structures, with the middle of a smooth cutoff at 330 eV in the searches and then at 540 eV. HSE06, DD-PBE0 and HISS are single points at those structures, at 510 eV. DD-PBE0 has 1/ε∞ = 0.267 of exact exchange, by the film's calculated ε∞, and HISS is a double range-separated hybrid. An even number of electrons was relaxed without spin, and then tested for a lower magnetic state in r²SCAN, but not in the hybrids. \"HSE06, relaxed\" is no single point, but has each structure converged again in HSE06. At each charge DFT relaxed starting structures about the site. Where a first round of those gave a form of the wanted sort, with an even number of electrons, a learned potential proposed more. The lowest form of that sort was taken, which needn't be the lowest in the cell. Where hops were searched, it then settled, step by step, into any lower minimum that it reaches with its charge kept, either over less than 0.2 eV or, if that minimum is no hop away, by a way no higher than its lowest hop. The film wasn't annealed about it. At +1 it's the ion F⁻ at the chosen O's site, or within 2.5 Å of it. At −1, r²SCAN searched for a form that traps two further electrons on metals, of which one lies within 4.2 Å of that site or of the ion. Where there is none, or the level (+1/−1) lies over the conduction edge, it's a shallow donor as far as this search shows, and any such trap is at most metastable. Its starts had the ion at or beside its site, so that form and level are for an ion that has had no time to diffuse away. Parting into a neutral vacancy and a distant ion is often lower, and is estimated apart, where both were calculated. That adds the vacancy's formation energy to that of the added ion that is its cell's lowest in r²SCAN, with no interaction or barrier. Charge 0 wasn't searched, since all three traps of one electron that we tested gave it to the band in a larger cell. A hop moves the defect by over 1.5 Å, or changes which anions are bonded to each other. It keeps its charge all the way, and in r²SCAN has a barrier back of at least 0.15 eV. Ways on which the charge leaves for a band weren't aimed at, and don't count. A move of under 2.5 Å counts only if the ion both loses a metal and gains one. Changing places with an O was hardly searched. A hop may only cross the void that it's in, and leaving that can take several times as much, so the lowest doesn't show how mobile it is. Its hops were aimed at places between the film's atoms. Most leave its own site vacant, though an O may move in. Those by way of a second vacancy, which may be far lower, weren't searched. A hop's barrier is r²SCAN's highest saddle over the start, with no zero-point energy or correction for images. Where it has several, those within 0.1 eV of that one were tested too, and some lower ones, as where its prefactor is large. Its rate adds the waiting time over any of them that lengthens the wait by a quarter or more in some method. An untested one may still be the slowest. A rate is along that one way, and counts no time in any minimum but the start. A hop's end may fall further. A single hop may be undone, so these aren't the activation energies of diffusion. Rates are from harmonic transition-state theory with quantum modes and no thermal expansion, times Skodje and Truhlar's tunnelling factor for a parabolic barrier. A prefactor is one saddle's rate divided by exp(−barrier/kT), so it includes the zero-point energy, which the barrier leaves out. Every method's rate has r²SCAN's prefactor, in which any other mode within 15 cm⁻¹ of zero counts as 15. A hop is a site's lowest of its sort in r²SCAN, even where the defect would sooner ionise. A site has no value where none of that sort was converged, and may have none where its search suggests a lower one, so those that have one needn't be typical. Nor has it one in a method in which the hop is shallow, with a filled level at its start or a counted saddle over the conduction edge or within 0.3 eV of it. Of a site's hops that end with the same sort of bonds among anions, only the lowest counts, and none does where a lower way was left unjoined. Two sites that lead to one form and hop count once. Each quantity is over the sites that have it in all the methods shown, if there are at least four, and a method that lacks over a fifth of its sites isn't shown. Any groups are by the metals about the defect's anion at the start.", "film's_making": "The film is modelled by 8 cubic, periodic and stoichiometric cells of 174 atoms, with no surface and no hydrogen of their own. A learned potential cooled each from a melt, at 10 K/ps from 1,900 to 700 K, at no pressure. r²SCAN relaxed the cells to zero pressure, though a cube keeps a shear stress of about 1 GPa, and aged them: it put a vacancy (neutral, and +2) or a proton at each O, or a hydride beside each metal atom, relaxed, undid that and relaxed again, and kept any form that was over 0.04 eV lower with no O–O or metal–metal bond. A wider search can still find lower ones. A sputtered or ALD film isn't made so, and its structure may differ.", "known_errors": {"hops": "At 14 sites of seven such defects in two compositions, r²SCAN's search was repeated with about twice the starts and paths. Two, of F and Cl in an O's place, found lower starts and hadn't ended. Of the others' 14 lowest barriers, eight stayed within 0.05 eV, and six fell, by 3 to 23%, so a lower hop is often missed. Converged again in cells four times as large, in r²SCAN at the lower cutoff, 13 barriers moved by 0.06 eV (root mean square; 4% of their mean), and one of them by about 20%. Another, which moves 26 atoms, didn't converge there. At the same structures, 94 r²SCAN barriers, none of them O₂'s, differed in VASP by 0.05 eV (root mean square; 4% of their mean), and the oxide ion's by 9%. Against the RPA at the same structures, 131 barriers of F, Cl, N₂ and the oxide ion differed by 8% in r²SCAN, 4% in HSE06, 5% in DD-PBE0 and 14% in HISS (root mean squares, over their mean of 1.3 eV). These defects' prefactors weren't tested, and nor was the harmonic approximation."}, "lab_check": {"hops": "We know of no measured barrier or rate that is surely this defect's, so these values are unchecked."}, "density_g/cm³": 6.15, "sites": "16 in 8 cells, each an O that was chosen at random, apart from its cell's others", "sites_at_which_a_hop_was_found,_by_charge": {"+1": 16}, "the barrier of the lowest hop found at charge +1 (F moves to another place), in eV": {"sites": 13, "mean": {"r²SCAN": 1.47, "HSE06": 1.49, "DD-PBE0": 1.5, "HISS": 1.55, "HSE06, relaxed": 1.49}, "standard_deviation": {"r²SCAN": 0.48, "HSE06": 0.51, "DD-PBE0": 0.52, "HISS": 0.59, "HSE06, relaxed": 0.51}, "least": {"r²SCAN": 0.79, "HSE06": 0.59, "DD-PBE0": 0.57, "HISS": 0.38, "HSE06, relaxed": 0.6}, "most": {"r²SCAN": 2.4, "HSE06": 2.35, "DD-PBE0": 2.35, "HISS": 2.4, "HSE06, relaxed": 2.31}}, "log10 of the rate per second of the lowest hop found at charge +1 (F moves to another place), at 100 °C": {"sites": 13, "mean": {"r²SCAN": -6.9, "HSE06": -7.1, "DD-PBE0": -7.2, "HISS": -8.1, "HSE06, relaxed": -7.2}, "standard_deviation": {"r²SCAN": 5.9, "HSE06": 6.3, "DD-PBE0": 6.4, "HISS": 7.4, "HSE06, relaxed": 6.3}}, "log10 of the rate per second of the lowest hop found at charge +1 (F moves to another place), at 250 °C": {"sites": 13, "mean": {"r²SCAN": -1.2, "HSE06": -1.4, "DD-PBE0": -1.4, "HISS": -2.0, "HSE06, relaxed": -1.4}, "standard_deviation": {"r²SCAN": 4.0, "HSE06": 4.4, "DD-PBE0": 4.4, "HISS": 5.1, "HSE06, relaxed": 4.3}}, "log10 of the rate per second of the lowest hop found at charge +1 (F moves to another place), at 400 °C": {"sites": 13, "mean": {"r²SCAN": 2.0, "HSE06": 1.8, "DD-PBE0": 1.8, "HISS": 1.3, "HSE06, relaxed": 1.8}, "standard_deviation": {"r²SCAN": 3.0, "HSE06": 3.3, "DD-PBE0": 3.4, "HISS": 3.9, "HSE06, relaxed": 3.3}}}